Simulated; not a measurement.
{"reaction": "Ti(CH3CH(CH3)O)4 + H → Ti(CH3CH(CH2)O)(CH3CH(CH3)O)3 + H2", "what": "Abstraction in the gas: H takes H from C.", "abbreviations": {"CH3CH(CH3)O": "isopropoxide"}, "about": "One reaction of two uncharged molecules in the gas. The first is a precursor for atomic layer or chemical vapour deposition, a fragment of one or the product of its earlier exchanges, and the other a co-reactant, etchant, by-product or radical that it may meet. Such reactions run where doses overlap, and are only analogues of those on a surface. The reaction was listed by rule, so the same pair may react faster in another way, and its molecules may never have been made. Each is taken as a monomer, though some, such as BH3 and many of Al's, dimerise. Formulas show which atoms are joined, and no multiple bonds.", "method": {"program": "PySCF 2.15.1, in Gaussian basis sets with density fitting. Elements beyond Kr have scalar-relativistic core potentials, and lighter ones no relativity.", "search": "The learned potential OrbMol-v2 searched each molecule's shapes, conformers and spins. It sought the path from random guesses with the bonds half made, and by drawing the free molecules together, and followed each saddle down on both sides. Isomers of one complex are taken to interconvert freely.", "structures": "The lowest few forms of each molecule and the lowest path's saddles were relaxed in ωB97X-D3(BJ), in def2-TZVP with def2-SVP on C and H. So were that path's intermediates, and the reactants' complex and the deepest one where the potential binds them by over 34 kJ/mol, in one whole spin. That functional also gave the harmonic vibrations (by finite differences), the dipoles, the Mayer bond orders and the Hirshfeld charges, whose free atoms are spherical, spin-restricted Hartree–Fock ones.", "energies": "Single points on those structures in def2-TZVPD, with no counterpoise correction. ωB97M-V is the main method, and each molecule has the spin that is lowest in it. Open shells are unrestricted, and so is a singlet saddle, pair's complex or molecule with a partly filled d shell, where ωB97X-D3(BJ) finds that lower. Those states were tested for stability only in that functional, from which the others start. The d⁰ molecules of Cr, Ru and Os were tested too, unless a doubt says otherwise, but are taken as open shells only where all four functionals prefer that by 8 kJ/mol or more, since exact exchange favours it. Other singlet molecules are restricted and untested. r²SCAN has no exact exchange, and usually puts barriers too low. Spin–orbit coupling is left out, but for the levels of free O, OH and halogen atoms, which are from separate first-order PBE0 runs in our DFT code.", "thermal_terms": "Ideal gases at 1 bar, of rigid rotors with unscaled harmonic vibrations, each in one conformer. The entropy of modes under about 100 cm⁻¹ is damped by Grimme's formula. All the methods share these terms.", "rates": "Transition-state theory from the free reactants over each saddle, with Eckart's tunnelling. That is in series with their meeting, as hard spheres 5 Å across, and with the products' parting, by detailed balance with such a meeting (or for a single product, with its falling apart at kT/h). They're forward rates, in the limit of high pressure, with any complex in a steady state. An error of 10 kJ/mol changes one eightfold at 300 °C. The shared entropies' error can be tenfold too, and isn't in the spread."}, "known_errors": ["Against measurements on small molecules, ωB97M-V missed three of our five marks. Its reaction enthalpies are off by 7 kJ/mol on average (8%) in 27 cases with no transition metal, which passed, and by 20 (24%) in 14 with one, which missed. Its 16 rates of abstraction are off threefold on average, which passed. Its 12 other rates are off twentyfold, and their changes between like cases by 106%, which missed. The worst are its only two of transition metals: Ti(NMe2)4 with NH3 is ten million times too slow, for no known reason, and Fe(CO)4 with H2, which changes spin, 20,000 times too fast. Its 20 activation energies are off by 7 kJ/mol (42%), which missed. In that order CCSD(T), which lacks that Ti case, is off by 6%, 16%, elevenfold, eightfold and 21%. Four more cases have no calculated rate. Nearly all the rates are of silanes and germanes, and none is of Mo, W, Ru, Rh or Ir, nor of an exchange between centres, a silylation, an addition to an oxo or a transfer of O.", "In 47 random cases with a rate, most of them small, a separate search from other random starts gave one over ten times higher in 1 (2%), by 300,000 times, and over ten times lower in 2.", "DFT refines only the potential's lowest saddle for a stage, unless that fails. "], "molecules": {"Ti(CH3CH(CH3)O)4": {"spin": "singlet", "reacting_bonds": ["C–H 1.10 Å, order 0.96"], "dipole_D": 1.96, "symmetry_number": 1}, "H": {"spin": "doublet", "dipole_D": 0.0, "symmetry_number": 1}, "Ti(CH3CH(CH2)O)(CH3CH(CH3)O)3": {"spin": "doublet", "dipole_D": 1.94, "symmetry_number": 1}, "H2": {"spin": "singlet", "reacting_bonds": ["H–H 0.76 Å, order 1.00"], "dipole_D": 0.0, "symmetry_number": 2}}, "reaction_enthalpy_at_298_K_kJ_mol": {"ωB97M-V": -1.6, "PW6B95-D3(BJ)": -2.8, "PBE0-D3(BJ)": 0.3, "r²SCAN-D4": -20.6, "range": "20.9 kJ/mol, of values near zero", "signs": "too near zero to tell"}, "of_which_zero_point_kJ_mol": -12.6, "reaction_entropy_at_298_K_J_mol_K": 24.7, "ωB97M-V_reaction_free_energy_at_1_bar_kJ_mol": {"100 °C": -11.0, "200 °C": -13.9, "300 °C": -17.1, "400 °C": -20.3}, "paths": [{"whole_spin": "doublet", "tries": 224, "path": "The lowest found. A lower one may exist.", "stages": [{"saddle_between": "the reactants' complex and the products' complex, by descents on the potential, whose saddle is like this one", "imaginary_mode_cm-1": "1304i", "enthalpy_over_the_free_reactants_at_298_K_kJ_mol": {"ωB97M-V": 39.1, "PW6B95-D3(BJ)": 30.1, "PBE0-D3(BJ)": 26.1, "r²SCAN-D4": 9.6, "range": "29.5 kJ/mol, 112% of their mean size", "signs": "agree"}, "of_which_zero_point_kJ_mol": -6.2, "entropy_at_298_K_J_mol_K": -95.9, "parting": ["C–H 1.40 Å, order 0.42"], "forming": ["H–H 0.92 Å, order 0.55"], "charge_on_the_first_reactants_atoms_e": 0.01, "spin_on_them": 0.65, "structure_Å": "Ti 0.00 0.00 0.00; C -2.28 0.38 3.37; H -2.95 1.05 3.93; H -1.28 0.43 3.83; H -2.66 -0.65 3.45; C -2.20 0.80 1.90; H -1.79 1.83 1.84; C -3.56 0.77 1.21; H -4.27 1.44 1.72; H -3.47 1.10 0.16; H -3.97 -0.25 1.22; O -1.31 -0.07 1.22; C 0.57 2.11 -2.81; H 0.13 1.15 -3.10; H 1.65 1.97 -2.67; H 0.42 2.83 -3.63; C -0.07 2.62 -1.52; H 0.40 3.58 -1.24; C -1.57 2.84 -1.66; H -2.06 1.89 -1.95; H -2.00 3.18 -0.71; H -1.80 3.59 -2.44; O 0.19 1.72 -0.47; C 1.83 -1.10 3.03; H 0.84 -0.69 3.28; H 2.50 -0.96 3.90; H 1.72 -2.18 2.85; C 2.39 -0.42 1.79; H 3.37 -0.88 1.55; C 2.64 1.06 1.99; H 2.85 1.63 1.08; H 1.41 1.61 2.40; H 3.30 1.32 2.83; O 1.55 -0.64 0.69; C -2.65 -1.13 -2.40; H -3.13 -0.60 -1.56; H -2.36 -0.39 -3.16; H -3.39 -1.81 -2.84; C -1.42 -1.90 -1.91; H -0.96 -2.42 -2.77; C -1.77 -2.92 -0.84; H -2.48 -3.67 -1.22; H -2.21 -2.42 0.04; H -0.86 -3.44 -0.51; O -0.45 -0.99 -1.42; H 0.58 1.94 2.66"}], "lowest_complexes_found": [{"what": "the reactants' complex", "enthalpy_over_the_free_reactants_at_298_K_kJ_mol": {"ωB97M-V": 2.6, "PW6B95-D3(BJ)": -1.1, "PBE0-D3(BJ)": -2.2, "r²SCAN-D4": -3.7, "range": "6.3 kJ/mol, of values near zero", "signs": "differ"}, "entropy_at_298_K_J_mol_K": -69.2, "parting": ["C–H 1.10 Å, order 0.97"], "forming": ["H–H 2.98 Å, order 0.00"], "charge_on_the_first_reactants_atoms_e": -0.04, "spin_on_them": 0.07}]}], "rates": {"°C": [100, 200, 300, 400], "log10_rate_constant_cm3_per_molecule_and_s": {"ωB97M-V": [-16.4, -15.2, -14.4, -13.8], "PW6B95-D3(BJ)": [-15.1, -14.2, -13.6, -13.1], "PBE0-D3(BJ)": [-14.6, -13.8, -13.2, -12.8], "r²SCAN-D4": [-12.3, -12.0, -11.7, -11.5], "range": [4.1, 3.2, 2.7, 2.3]}, "ωB97M-V_log10_chance_per_collision": [-7.7, -6.6, -5.8, -5.3], "ωB97M-V_limited_at_300_°C_by": "a saddle", "ωB97M-V_tunnelling_factor_at_the_highest_saddle": [3.3, 2.1, 1.6, 1.4]}, "run_times": ["search over shapes, conformers and spins, with the learned potential OrbMol-v2, 2 runs (44 to 45 atoms): 238 to 319 s each on 16 vCPUs (AMD EPYC).", "ωB97X-D3(BJ) relaxations and vibrations, and single points in four functionals, in PySCF, 2 runs (44 to 45 atoms): 8,391 to 21,522 s each on 32 vCPUs (Intel Xeon).", "ωB97X-D3(BJ) relaxations and vibrations, and single points in four functionals, in PySCF, 2 runs (1 to 2 atoms): 3 to 8 s each on 4 vCPUs (AMD EPYC).", "search over shapes, conformers and spins, with the learned potential OrbMol-v2 (2 atoms): 12 s on 4 vCPUs (Intel Xeon).", "search for a reaction's path, with the learned potential OrbMol-v2 (46 atoms): 3,091 s on 16 vCPUs (AMD EPYC).", "ωB97X-D3(BJ) saddle search and vibrations, and single points in four functionals, in PySCF (46 atoms): 14,146 s on 32 vCPUs (AMD EPYC).", "ωB97X-D3(BJ) relaxation of a complex, its vibrations, and single points in four functionals, in PySCF (46 atoms): 15,279 s on 32 vCPUs (AMD EPYC).", "search for a reaction's path, with the learned potential OrbMol-v2 (46 atoms): 2,361 s on 32 vCPUs (AMD EPYC)."]}